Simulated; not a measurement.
{"series": "A monolayer of AgBiP₂Se₆, of CuInP₂S₆'s type", "what_changes": "the density of added electrons", "about": "These values are gathered from the members' own records, and the series may have further members that aren't given here. A pair of members is compared in the methods that have both. The methods disagree on it if two put it in opposite orders, each by more than any stated margin, and it's otherwise too close to tell if one is within that margin. Signs are counted likewise. A percentage is null where the mean size is within the margin. Agreement between methods doesn't show that they're right.", "quantities": [{"quantity": "the potential's step in the polar form, in mV", "methods_and_checks": ["Plane-wave PAW DFT in VASP, for free-standing layers with static nuclei, each in its method's own structure. Each layer's type of structure is assumed, and it may never have been made in that form. A step is the electrostatic potential in the vacuum above less that below. The top of the reversal is the highest point of the path by which every cell reverses at once, with the lattice held and with no field or carriers. The response to carriers wasn't checked against measurements in these layers. The atoms are held."], "members": [{"member": "−10×10¹³ electrons/cm²", "r²SCAN+rVV10": 58.9, "PBEsol": 137.9, "PBEsol with spin–orbit coupling": 137.2, "LDA": 141.8}, {"member": "−3×10¹³ electrons/cm²", "r²SCAN+rVV10": 73.0, "PBEsol": 176.8, "PBEsol with spin–orbit coupling": 174.1, "LDA": 186.1}, {"member": "−1×10¹³ electrons/cm²", "r²SCAN+rVV10": 76.7, "PBEsol": 187.5, "PBEsol with spin–orbit coupling": 184.7, "LDA": 194.2}, {"member": "0×10¹³ electrons/cm²", "r²SCAN+rVV10": 78.3, "PBEsol": 192.7, "PBEsol with spin–orbit coupling": 189.9, "LDA": 199.7}, {"member": "+1×10¹³ electrons/cm²", "r²SCAN+rVV10": 80.0, "PBEsol": 184.4, "PBEsol with spin–orbit coupling": 190.1, "LDA": 191.4}, {"member": "+3×10¹³ electrons/cm²", "r²SCAN+rVV10": 82.1, "PBEsol": 181.2, "PBEsol with spin–orbit coupling": 189.9, "LDA": 189.2}], "agreement": {"margin": 0.5, "all methods": {"on_each_member's_sign": {"agree": 6, "disagree": 0}, "on_each_pair's_order": {"agree": 10, "disagree": 5}}, "PBEsol against r²SCAN+rVV10": {"on_each_member's_sign": {"agree": 6, "disagree": 0}, "on_each_pair's_order": {"agree": 10, "disagree": 5}, "mean_difference": 102.0, "mean_absolute_difference_as_percent_of_the_mean_size": 136.2, "mean_absolute_difference_in_changes_between_members_as_percent_of_their_mean_size": 153.5}, "PBEsol with spin–orbit coupling against r²SCAN+rVV10": {"on_each_member's_sign": {"agree": 6, "disagree": 0}, "on_each_pair's_order": {"agree": 12, "disagree": 0, "too_close_to_tell": 3}, "mean_difference": 103.0, "mean_absolute_difference_as_percent_of_the_mean_size": 137.4, "mean_absolute_difference_in_changes_between_members_as_percent_of_their_mean_size": 139.8}, "LDA against r²SCAN+rVV10": {"on_each_member's_sign": {"agree": 6, "disagree": 0}, "on_each_pair's_order": {"agree": 10, "disagree": 5}, "mean_difference": 109.0, "mean_absolute_difference_as_percent_of_the_mean_size": 145.5, "mean_absolute_difference_in_changes_between_members_as_percent_of_their_mean_size": 162.6}}}, {"quantity": "the energy of the top of the reversal over the polar form, in meV per cell", "methods_and_checks": ["Plane-wave PAW DFT in VASP, for free-standing layers with static nuclei, each in its method's own structure. Each layer's type of structure is assumed, and it may never have been made in that form. A step is the electrostatic potential in the vacuum above less that below. The top of the reversal is the highest point of the path by which every cell reverses at once, with the lattice held and with no field or carriers. The response to carriers wasn't checked against measurements in these layers. The atoms are held."], "members": [{"member": "−10×10¹³ electrons/cm²", "r²SCAN+rVV10": -10.47, "PBEsol": -15.02, "LDA": 1.9}, {"member": "−3×10¹³ electrons/cm²", "r²SCAN+rVV10": -2.27, "PBEsol": 25.87, "LDA": 50.55}, {"member": "−1×10¹³ electrons/cm²", "r²SCAN+rVV10": -0.01, "PBEsol": 36.93, "LDA": 63.69}, {"member": "0×10¹³ electrons/cm²", "r²SCAN+rVV10": 1.1, "PBEsol": 42.37, "LDA": 70.14}, {"member": "+1×10¹³ electrons/cm²", "r²SCAN+rVV10": 0.94, "PBEsol": 43.44, "LDA": 70.49}, {"member": "+3×10¹³ electrons/cm²", "r²SCAN+rVV10": 0.65, "PBEsol": 43.68, "LDA": 69.41}], "agreement": {"margin": 0.05, "all methods": {"on_each_member's_sign": {"agree": 3, "disagree": 2, "too_close_to_tell": 1}, "on_each_pair's_order": {"agree": 12, "disagree": 3}}, "PBEsol against r²SCAN+rVV10": {"on_each_member's_sign": {"agree": 4, "disagree": 1, "too_close_to_tell": 1}, "on_each_pair's_order": {"agree": 12, "disagree": 3}, "mean_difference": 31.2, "mean_absolute_difference_as_percent_of_the_mean_size": 1272.2, "mean_absolute_difference_in_changes_between_members_as_percent_of_their_mean_size": 418.7}, "LDA against r²SCAN+rVV10": {"on_each_member's_sign": {"agree": 3, "disagree": 2, "too_close_to_tell": 1}, "on_each_pair's_order": {"agree": 14, "disagree": 1}, "mean_difference": 56.0, "mean_absolute_difference_as_percent_of_the_mean_size": 2177.7, "mean_absolute_difference_in_changes_between_members_as_percent_of_their_mean_size": 498.4}}}]}